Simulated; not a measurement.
{"formula": "Zr3Mn2Rh", "space_group": "P4/mmm", "property": "magnetocrystalline anisotropy and orbital moments", "method": {"name": "r²SCAN with spin–orbit coupling, in the projected form, by second variation, summed by tetrahedra", "program": "dft", "known_error": "On 20 ferromagnetic metals in our tests, given their measured structures and orders, it had the measured easy direction for 16 and the anisotropy constant within a factor of two for 10, but another order can reverse its sign. r²SCAN has no unique form for spins that can tilt. On 60 random magnets with small cells, in the DFT code but with smearing, older PAW data and coarser k-meshes, the spin–orbit part in its multicollinear form, which we trust less, differed from the projected form's by a median of 21%, and had the other sign for 6. In the projected form, second variation came within 10% of self-consistent runs for 56 of the 58 of those that had both."}, "notes": ["The anisotropy is for 0 K, and includes the dipolar energy. We haven't tested the orbital moments against measurements.", "An element's sites are numbered as they come in the structure.", "The remaining notes are on the crystal's structure and ground state.", "r²SCAN can give a metal moments that are too large, or that the real one lacks, and can choose the wrong order.", "r²SCAN's large moments on Mn made several metals' volumes over 5% too large in our tests."], "caution": "The crystal's structure or ground state is in some doubt; see the notes after the results.", "structure": {"cell": {"a": 3.256, "c": 10.367}, "sites": [["Zr", "1a", 0, 0, 0], ["Zr", "2g", 0, 0, 0.3404], ["Mn", "2h", 0.5, 0.5, 0.1762], ["Rh", "1d", 0.5, 0.5, 0.5]], "relaxed_in": "r²SCAN", "starting_structure": "a guess, made by putting other elements into a known structure and scaling its cell"}, "values": {"anisotropy_constant_MJ_per_m3": 0.19, "anisotropy_energy_meV_per_magnetic_atom": 0.064, "easy_axis": "c", "direction_is_clear_of_the_k_point_error": true, "orbital_moments_μB": {"spins along c": {"Zr1": -0.032, "Zr2": -0.011, "Mn": -0.004}, "spins along a": {"Zr1": -0.021, "Zr2": -0.011, "Mn": 0.001}}}, "ground_state": {"method": "r²SCAN", "program": "dft", "energy_above_hull_meV_per_atom": 88, "magnetic_order": "antiferromagnetic", "kind_of_order_is_decided_in_this_method": false}, "notes_on_the_results": {"notes": ["In the calculated order, spins are parallel out to 6.51 Å, and opposed in all of the Mn–Mn pairs at 6.71 Å and in none at 7.28 Å. The real crystal's pattern can be another.", "Spin–orbit coupling is added to the collinear state by second variation. In r²SCAN the spin moments within atomic spheres are Zr1 ±0.65, Zr2 ±0.42, Mn ±3.50 μB. The magnetic atoms are taken to be those of Mn.", "The easy axis is c. Spins at right angles to it, along a, cost 0.064 meV per magnetic atom more, so K = 0.186 MJ/m³, to within about 0.029 from the k-points and how they are summed.", "In meV per magnetic atom, the energy along a less that along c is made of +0.152 from spin–orbit coupling in second variation with smearing, −0.007 from removing the smearing and −0.082 from the dipolar fields between the atoms (without a sample's shape). Half the change in each element's spin–orbit energy is Zr +0.132, Mn −0.002, Rh +0.018. That splits what two elements cause together equally between them, and would add up to the first part if second order were exact.", "Orbital moments are means over a site's atoms, projected on orthogonalised (Löwdin) atomic orbitals, in second variation, and positive where parallel to the atom's spin.", "The dipolar part is summed over the spin density of the run without spin–orbit coupling. It leaves out each atom's field on itself, taking an atom to be all the points that lie nearest to it. With touching spheres as the atoms, it would be −0.081 meV per magnetic atom, in place of −0.082.", "In its projected form, r²SCAN sees the spin density only along the direction that is being tested, so a tilt of the spins away from that direction has no exchange field.", "The finest k-mesh has 1,568 points. The directions' energies are summed on it by tetrahedra, which have no smearing but converge more slowly with the k-mesh. The density, the spin and orbital moments and the elements' shares have a Gaussian smearing of 0.1 eV. The PAW data and the cutoff, of 528 eV, are the defaults of the DFT code.", "The remaining notes are on the crystal's structure and ground state.", "The magnetic order is undecided, since the lowest states are too close to rank with confidence."]}, "run_times": {"this_property": ["r²SCAN single point (12 atoms, 196 k-points, spin-polarised): 38 s on 4 vCPUs (Intel Xeon).", "NumPy and SciPy, dipolar sum over the spin density: 11 s on 4 vCPUs (Intel Xeon).", "r²SCAN single point with force-theorem magnetic anisotropy, continued from the converged state, 2 runs (12 atoms, 196 k-points, spin-polarised): 2.7 min and 6.0 min (1,568-point k-mesh for the non-self-consistent bands) on 4 vCPUs (Intel Xeon).", "Together these used 38 vCPU-minutes."]}}